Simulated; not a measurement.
{"material": "P6₃/mmc BaAgSb(10-10) on F-43m ZnTe(110)", "family": "junctions of semiconductors and insulators", "design": {"substrate": "ZnTe", "film": "BaAgSb", "fit": 1}, "method": "One abrupt interface between two stoichiometric slabs in vacuum, at 0 K, with the film strained to the substrate. Indices are on the axes of each space group's standard setting. Each crystal was relaxed beforehand in r²SCAN+rVV10 in VASP. The learned potential PET-MAD ranked its faces and endings, and with D3 chose the arrangement, and but for magnetic metals and some other magnets set the film's thinning and inner displacements and each slab's far face, which DFT holds as they are. r²SCAN+rVV10 in our DFT code (PAW, 480 eV, dipole correction) relaxed up to 6 Å on each side of the interface, and the same atoms of each slab alone, for up to three pairs of endings. The values are those of the pair with the highest work of separation less the cost of its two cuts, which is the potential's less what the bare slabs gain in DFT. Band edges are those of the unstrained bulk crystals in HSE06, plus any spin–orbit shift from r²SCAN in VASP, lined up by the atoms' potentials in each slab's middle, and followed to the interface along any field there.", "check_against_measurements": {"summary": "The valence offsets were compared with published measurements on 103 pairs, whatever face was measured, and the conduction offsets on 40, many of them derived from measured gaps. They were 0.91 and 0.93 eV off (root mean square). Half of the valence offsets were within 0.38 eV, but 19 missed by over 1 eV, and the worst by 3.9 eV. Sorted afterwards, those with a face that is said to be made neutral by a partly filled plane, or with a warning of a field, did no better than predicting no change, and those with a gap of over 6 eV were about 1.2 eV off. The work and the dipole are unchecked. About a fifth of the library was added after this comparison: most of its magnets, ordered alloys and semimetals, every crystal of over 24 atoms, and those with Pr, Nd or a noble gas.", "properties": {"valence offset": {"bar": "missed, with a mean error in a change of 0.92 eV, against a bar of 0.35 and 1.76 for predicting no change", "least_change_taken_as_resolved": "0.95 eV"}, "conduction offset": {"bar": "missed, with a mean error in a change of 0.70 eV, against a bar of 0.35 and 1.42 for predicting no change", "least_change_taken_as_resolved": "0.95 eV"}}}, "known_limit": "Our DFT code often warns that a k-mesh, which is shifted off Γ, lacks the crystal's symmetry. For 107 bulk crystals with that warning, the HSE06 gaps were within 0.1 eV of VASP's. Its effect on the slabs is untested.", "warnings": ["Nothing tests how far the two crystals would react in time, or whether this interface could be grown. Other faces, endings or oxygen contents can give very different values."], "substrate": {"formula": "ZnTe", "space_group": "F-43m", "lattice_lengths_A": [6.085, 6.085, 6.085], "face": "(110)", "cells_in_the_ending": 1, "outer_planes_before_relaxing": "ZnTe, ZnTe at 2.2 Å", "on_the_relaxed_bare_face": "each element's outermost atom lies at a depth of 0.0 Å for Te and 0.7 Å for Zn", "hse06_gap_eV": 2.03, "r2scan_rvv10_gap_without_spin_orbit_coupling_eV": 1.83, "spin_orbit_coupling_included": true, "bare_ionisation_energy_eV": 5.37, "bare_electron_affinity_eV": 3.34}, "film": {"formula": "BaAgSb", "space_group": "P6_3/mmc", "lattice_lengths_A": [4.844, 4.844, 9.208], "face": "(10-10)", "cells_in_the_ending": 1, "outer_planes_before_relaxing": "Ag, Sb at 1.4 Å, Ba₂ at 2.8 Å", "on_the_relaxed_bare_face": "each element's outermost atom lies at a depth of 0.0 Å for Ag, 1.1 Å for Sb and 2.5 Å for Ba", "note": "The lattice lengths are the unstrained crystal's, and the bare levels the strained film's.", "hse06_gap_eV": 0.35, "r2scan_rvv10_gap_without_spin_orbit_coupling_eV": 0.26, "spin_orbit_coupling_included": true, "bare_ionisation_energy_eV": 3.37, "bare_electron_affinity_eV": 3.01}, "fit": "3 cells of BaAgSb(10-10) on 5 of ZnTe(110), with [1-21-3] along [1-11], in 130.9 Å² and 198 atoms; the film is strained by +1.4% and −3.5% in the plane and +0.8% along its normal", "values": {"valence_offset_eV": 1.44, "conduction_offset_eV": -0.23, "work_of_separation_J_per_m2": 0.38, "shortest_distance_across_A": 2.57, "interface_dipole_eV": -0.56, "alignment": "straddling (type I), with the lower conduction edge in BaAgSb and the higher valence edge in BaAgSb"}, "standard_errors": {}, "definitions": {"valence_offset_eV": "The film's valence edge less the substrate's.", "conduction_offset_eV": "The film's conduction edge less the substrate's.", "work_of_separation_J_per_m2": "The energy to part the interface into two relaxed slabs, with the film still strained.", "shortest_distance_across_A": "The shortest distance between an atom of the substrate and one of the film.", "interface_dipole_eV": "How far joining raises the film's levels against the substrate's, from where a common vacuum level puts them."}, "search": ["the learned potential PET-MAD, with D3's dispersion, relaxed 32 placings, and has a work of separation of 0.45 J/m² for this one", "ZnTe ends, before relaxing and in one cell of its face, in ZnTe, ZnTe at 2.2 Å", "BaAgSb ends, before relaxing and in one cell of its face, in Ag, Sb at 1.4 Å, Ba₂ at 2.8 Å"], "other_endings": [], "bonding": "shortest distance across 2.57 Å (Ag–Zn, the film's atom first); contacts within 1.17 times their covalent radii and 0.7 Å of both atoms' shortest: Ag–Zn 1.5 per nm² at 2.57–2.71 Å, Ag–Te 2.3 per nm² at 2.65–3.25 Å, Sb–Zn 1.5 per nm² at 2.76 Å, Ba–Te 0.8 per nm² at 3.68 Å", "structure": {"cell_A": [[-8.606, 6.085, 0.0], [-4.303, -12.171, 0.0], [0.0, 0.0, 60.48]], "symbols": "Zn Te Zn Te Zn Te Zn Te Zn Te Zn Te Zn Te Zn Te Zn Te Zn Te Zn Te Zn Te Zn Te Zn Te Zn Te Zn Te Zn Te Zn Te Zn Te Zn Te Zn Te Zn Te Zn Te Zn Te Zn Te Zn Te Zn Te Zn Te Zn Te Zn Te Zn Te Zn Te Zn Te Zn Te Zn Te Zn Te Zn Te Zn Te Zn Te Zn Te Zn Te Zn Te Zn Te Zn Te Zn Te Ag Sb Ba Ba Ag Sb Ag Sb Ba Ba Ag Sb Ag Sb Ba Ba Ag Sb Ag Sb Ba Ba Ag Sb Ag Sb Ba Ba Ag Sb Ag Sb Ba Ba Sb Ag Ag Sb Ba Ba Ag Sb Ag Sb Ba Ba Ag Sb Ag Sb Ba Ba Ag Sb Ag Sb Ba Ba Ag Sb Ag Sb Ba Ba Ag Sb Ag Sb Ba Ba Sb Ag Ag Sb Ba Ba Ag Sb Ag Sb Ba Ba Ag Sb Ag Sb Ba Ba Ag Sb Ag Sb Ba Ba Ag Sb Ag Sb Ba Ba Ag Sb Ag Sb Ba Ba Sb Ag", "substrate_atoms": 90, "positions_from_the_learned_potential_A": [[-8.61, -6.55, 8.43], [-6.46, -1.69, 7.7], [-6.46, -3.03, 9.96], [-8.61, -4.56, 10.06], [-8.61, -0.01, 12.21], [-6.45, -1.54, 12.17], [-6.45, -3.04, 14.33], [-8.61, -4.56, 14.33], [-8.61, -6.09, 16.48], [-6.45, -1.52, 16.48], [-6.45, -3.04, 18.64], [-8.61, -4.56, 18.64], [-8.61, -6.09, 20.81], [-6.44, -1.49, 20.68], [-6.62, -3.18, 22.66], [-8.69, -4.68, 23.08], [-8.66, -5.99, 25.49], [-6.52, -1.42, 24.56], [-8.61, -0.47, 8.43], [-6.46, 4.4, 7.7], [-6.46, 3.06, 9.96], [-8.61, 1.53, 10.06], [-8.61, 6.07, 12.21], [-6.45, 4.55, 12.17], [-6.45, 3.04, 14.33], [-8.61, 1.52, 14.33], [-8.61, -0.0, 16.48], [-10.76, -7.61, 16.48], [-6.45, 3.04, 18.64], [-8.61, 1.52, 18.64], [-8.61, -0.05, 20.69], [-6.46, 4.56, 20.85], [-6.37, 3.13, 23.07], [-8.57, 1.64, 22.73], [-8.81, -0.3, 24.33], [-6.3, 4.29, 25.43], [-4.31, -6.55, 8.43], [-2.15, -1.69, 7.7], [-2.15, -3.03, 9.96], [-4.31, -4.56, 10.06], [-4.3, -0.01, 12.21], [-2.15, -1.54, 12.17], [-2.15, -3.04, 14.33], [-4.3, -4.56, 14.33], [-4.3, -6.09, 16.48], [-2.15, -1.52, 16.48], [-2.15, -3.04, 18.64], [-4.3, -4.56, 18.64], [-4.32, -6.18, 20.68], [-2.14, -1.41, 20.7], [-2.21, -3.13, 22.61], [-4.39, -4.55, 22.75], [-4.44, -6.35, 24.55], [-2.04, -2.02, 24.93], [-4.31, -0.47, 8.43], [-6.46, -7.77, 7.7], [-6.46, -9.11, 9.96], [-4.31, 1.53, 10.06], [-8.61, -6.1, 12.21], [-6.45, -7.62, 12.17], [-6.45, -9.13, 14.33], [-4.3, 1.52, 14.33], [-4.3, -0.0, 16.48], [-6.45, -7.61, 16.48], [-6.45, -9.13, 18.64], [-4.3, 1.52, 18.64], [-4.29, 0.06, 20.78], [-6.46, -7.66, 20.89], [-6.36, -8.99, 23.24], [-4.2, 1.62, 22.94], [-4.12, -0.43, 24.49], [-6.44, -7.56, 25.57], [-8.61, 5.62, 8.43], [-10.76, -1.69, 7.7], [-10.76, -3.03, 9.96], [-4.31, -10.64, 10.06], [-4.3, -6.1, 12.21], [-10.76, -1.54, 12.17], [-10.76, -3.04, 14.33], [-4.3, -10.65, 14.33], [0.0, 0.0, 16.48], [-10.76, -1.52, 16.48], [-10.76, -3.04, 18.64], [-4.3, -10.65, 18.64], [-12.86, -5.99, 20.87], [-10.75, -1.58, 20.85], [-10.78, -3.08, 23.05], [-4.31, -10.71, 23.23], [-8.56, 5.65, 25.33], [-10.88, -1.45, 25.29], [-7.26, -7.81, 52.78], [-5.11, -6.8, 51.66], [-8.32, 4.37, 50.18], [-6.21, -9.84, 50.18], [-5.12, 3.35, 48.86], [-2.96, -0.71, 48.9], [-0.81, 0.31, 47.4], [-7.27, -7.81, 47.44], [-10.49, -6.79, 46.02], [-4.04, -8.82, 46.02], [-7.27, -7.81, 44.62], [-0.81, 0.31, 44.62], [-11.57, -4.76, 43.2], [-5.12, -6.79, 43.2], [-8.34, 4.36, 41.79], [-6.19, -9.84, 41.79], [-5.12, 3.35, 40.39], [-2.96, -0.71, 40.39], [-0.81, 0.31, 38.97], [-7.27, -7.81, 38.97], [-10.49, -6.79, 37.57], [-4.04, -8.82, 37.57], [-7.27, -7.81, 36.16], [-0.81, 0.31, 36.16], [-11.57, -4.76, 34.74], [-5.12, -6.79, 34.75], [-8.34, 4.36, 33.34], [-6.19, -9.84, 33.34], [-5.18, 3.4, 31.95], [-2.9, -0.7, 31.95], [-0.76, 0.31, 30.51], [-7.29, -7.77, 30.53], [-10.65, -6.96, 28.89], [-4.03, -8.67, 29.06], [-5.15, -11.56, 27.74], [-11.67, -4.28, 26.25], [-7.26, 2.33, 52.78], [-5.11, 3.34, 51.66], [-4.02, -3.75, 50.18], [-6.21, 0.3, 50.18], [-9.42, 1.32, 48.86], [-7.26, -2.74, 48.9], [-5.11, -1.72, 47.4], [-7.27, 2.33, 47.44], [-1.89, -2.74, 46.02], [-4.04, 1.32, 46.02], [-7.27, 2.34, 44.62], [-5.12, -1.72, 44.62], [-2.97, -0.71, 43.2], [-5.12, 3.35, 43.2], [-4.04, -3.75, 41.79], [-6.19, 0.31, 41.79], [-9.42, 1.32, 40.39], [-7.27, -2.74, 40.39], [-5.12, -1.72, 38.97], [-7.27, 2.34, 38.97], [-1.89, -2.74, 37.57], [-4.04, 1.32, 37.57], [-7.27, 2.34, 36.16], [-5.12, -1.72, 36.16], [-2.97, -0.71, 34.74], [-5.12, 3.35, 34.75], [-4.04, -3.75, 33.34], [-6.19, 0.31, 33.34], [-9.45, 1.34, 31.97], [-7.33, -2.75, 31.93], [-5.09, -1.75, 30.74], [-7.34, 2.32, 30.48], [-1.94, -2.72, 29.03], [-4.11, 1.45, 29.29], [-5.19, -1.66, 28.07], [-3.18, -0.39, 26.89], [-2.96, -5.78, 52.78], [-9.41, 1.31, 51.66], [-8.32, -5.77, 50.18], [-10.52, -1.73, 50.18], [-5.12, -6.79, 48.86], [-11.57, -4.77, 48.9], [-9.42, -3.75, 47.4], [-2.96, -5.78, 47.44], [-6.19, -4.76, 46.02], [-8.34, -0.71, 46.02], [-2.96, -5.78, 44.62], [-9.42, -3.75, 44.62], [-7.27, -2.74, 43.2], [-9.42, 1.32, 43.2], [-8.34, -5.78, 41.79], [-10.5, -1.72, 41.79], [-5.12, -6.79, 40.39], [-11.57, -4.77, 40.39], [-9.42, -3.75, 38.97], [-2.96, -5.78, 38.97], [-6.19, -4.76, 37.57], [-8.34, -0.71, 37.57], [-2.96, -5.78, 36.16], [-9.42, -3.75, 36.16], [-7.27, -2.74, 34.74], [-9.42, 1.32, 34.75], [-8.34, -5.78, 33.34], [-10.5, -1.72, 33.34], [-5.11, -6.79, 31.96], [-11.56, -4.74, 31.91], [-9.35, -3.99, 30.43], [-2.96, -5.74, 30.47], [-6.14, -4.88, 29.11], [-8.37, -0.79, 29.19], [-9.25, -4.21, 27.62], [-7.24, -2.81, 26.7]], "relaxed_positions_A": [[-8.61, -6.55, 8.43], [-6.46, -1.69, 7.7], [-6.46, -3.03, 9.96], [-8.61, -4.56, 10.06], [-8.61, -0.01, 12.21], [-6.45, -1.54, 12.17], [-6.45, -3.04, 14.33], [-8.61, -4.56, 14.33], [-8.61, -6.09, 16.48], [-6.45, -1.52, 16.48], [-6.45, -3.04, 18.64], [-8.61, -4.56, 18.64], [-8.62, -6.09, 20.83], [-6.45, -1.49, 20.68], [-6.67, -3.18, 22.67], [-8.72, -4.7, 23.09], [-8.72, -5.99, 25.55], [-6.63, -1.43, 24.56], [-8.61, -0.47, 8.43], [-6.46, 4.4, 7.7], [-6.46, 3.06, 9.96], [-8.61, 1.53, 10.06], [-8.61, 6.07, 12.21], [-6.45, 4.55, 12.17], [-6.45, 3.04, 14.33], [-8.61, 1.52, 14.33], [-8.61, 0.0, 16.48], [-10.76, -7.61, 16.48], [-6.45, 3.04, 18.64], [-8.61, 1.52, 18.64], [-8.63, -0.06, 20.7], [-6.47, 4.56, 20.84], [-6.37, 3.13, 23.09], [-8.6, 1.66, 22.69], [-8.89, -0.27, 24.28], [-6.38, 4.31, 25.43], [-4.31, -6.55, 8.43], [-2.15, -1.69, 7.7], [-2.15, -3.03, 9.96], [-4.31, -4.56, 10.06], [-4.3, -0.01, 12.21], [-2.15, -1.54, 12.17], [-2.15, -3.04, 14.33], [-4.3, -4.56, 14.33], [-4.3, -6.09, 16.48], [-2.15, -1.52, 16.48], [-2.15, -3.04, 18.64], [-4.3, -4.56, 18.64], [-4.34, -6.19, 20.7], [-2.15, -1.41, 20.68], [-2.24, -3.1, 22.61], [-4.42, -4.55, 22.74], [-4.48, -6.35, 24.55], [-2.09, -2.05, 24.96], [-4.31, -0.47, 8.43], [-6.46, -7.77, 7.7], [-6.46, -9.11, 9.96], [-4.31, 1.53, 10.06], [-8.61, -6.1, 12.21], [-6.45, -7.62, 12.17], [-6.45, -9.13, 14.33], [-4.3, 1.52, 14.33], [-4.3, 0.0, 16.48], [-6.45, -7.61, 16.48], [-6.45, -9.13, 18.64], [-4.3, 1.52, 18.64], [-4.31, 0.08, 20.81], [-6.48, -7.68, 20.87], [-6.38, -9.01, 23.24], [-4.22, 1.58, 22.99], [-4.22, -0.5, 24.55], [-6.5, -7.56, 25.52], [-8.61, 5.62, 8.43], [-10.76, -1.69, 7.7], [-10.76, -3.03, 9.96], [-4.31, -10.64, 10.06], [-4.3, -6.1, 12.21], [-10.76, -1.54, 12.17], [-10.76, -3.04, 14.33], [-4.3, -10.65, 14.33], [0.0, 0.0, 16.48], [-10.76, -1.52, 16.48], [-10.76, -3.04, 18.64], [-4.3, -10.65, 18.64], [-12.87, -5.99, 20.89], [-10.77, -1.59, 20.85], [-10.81, -3.1, 23.08], [-4.34, -10.73, 23.21], [-8.67, 5.66, 25.35], [-10.92, -1.46, 25.27], [-7.21, -7.8, 52.83], [-5.05, -6.79, 51.71], [-8.27, 4.38, 50.23], [-6.16, -9.83, 50.22], [-5.06, 3.37, 48.9], [-2.91, -0.7, 48.94], [-0.76, 0.32, 47.45], [-7.21, -7.79, 47.48], [-10.44, -6.78, 46.07], [-3.99, -8.81, 46.07], [-7.21, -7.79, 44.67], [-0.76, 0.32, 44.66], [-11.52, -4.75, 43.24], [-5.06, -6.78, 43.25], [-8.29, 4.38, 41.84], [-6.14, -9.82, 41.84], [-5.06, 3.36, 40.44], [-2.91, -0.69, 40.43], [-0.76, 0.32, 39.01], [-7.21, -7.79, 39.02], [-10.44, -6.78, 37.61], [-3.99, -8.81, 37.61], [-7.21, -7.79, 36.21], [-0.76, 0.32, 36.2], [-11.52, -4.75, 34.79], [-5.06, -6.78, 34.79], [-8.29, 4.38, 33.38], [-6.14, -9.82, 33.38], [-5.13, 3.42, 31.99], [-2.85, -0.7, 31.99], [-0.73, 0.33, 30.55], [-7.23, -7.76, 30.56], [-10.58, -6.93, 28.99], [-3.98, -8.66, 29.14], [-5.13, -11.52, 27.77], [-11.55, -4.45, 26.38], [-7.21, 2.35, 52.83], [-5.05, 3.35, 51.71], [-3.96, -3.73, 50.23], [-6.16, 0.31, 50.22], [-9.37, 1.34, 48.9], [-7.21, -2.72, 48.94], [-5.06, -1.71, 47.45], [-7.21, 2.35, 47.48], [-1.84, -2.72, 46.07], [-3.99, 1.34, 46.07], [-7.21, 2.35, 44.67], [-5.06, -1.71, 44.66], [-2.91, -0.69, 43.24], [-5.06, 3.36, 43.25], [-3.99, -3.74, 41.84], [-6.14, 0.32, 41.84], [-9.37, 1.34, 40.44], [-7.21, -2.72, 40.43], [-5.06, -1.71, 39.01], [-7.21, 2.35, 39.02], [-1.84, -2.72, 37.61], [-3.99, 1.34, 37.61], [-7.21, 2.35, 36.21], [-5.06, -1.71, 36.2], [-2.91, -0.69, 34.79], [-5.06, 3.36, 34.79], [-3.99, -3.74, 33.38], [-6.14, 0.32, 33.38], [-9.39, 1.35, 32.0], [-7.27, -2.74, 31.96], [-5.05, -1.7, 30.76], [-7.29, 2.34, 30.52], [-1.86, -2.71, 29.08], [-4.07, 1.45, 29.36], [-5.09, -1.64, 28.08], [-3.14, -0.29, 26.87], [-2.91, -5.77, 52.83], [-9.36, 1.32, 51.71], [-8.27, -5.76, 50.23], [-10.46, -1.72, 50.22], [-5.06, -6.77, 48.9], [-11.51, -4.75, 48.94], [-9.36, -3.74, 47.45], [-2.91, -5.76, 47.48], [-6.14, -4.75, 46.07], [-8.29, -0.69, 46.07], [-2.91, -5.76, 44.67], [-9.37, -3.74, 44.66], [-7.22, -2.72, 43.24], [-9.37, 1.34, 43.25], [-8.29, -5.76, 41.84], [-10.44, -1.71, 41.84], [-5.06, -6.78, 40.44], [-11.52, -4.75, 40.43], [-9.37, -3.73, 39.01], [-2.91, -5.76, 39.02], [-6.14, -4.75, 37.61], [-8.29, -0.69, 37.61], [-2.91, -5.76, 36.21], [-9.37, -3.74, 36.2], [-7.22, -2.72, 34.79], [-9.37, 1.34, 34.79], [-8.29, -5.76, 33.38], [-10.44, -1.71, 33.38], [-5.05, -6.77, 31.99], [-11.5, -4.73, 31.92], [-9.29, -3.97, 30.46], [-2.89, -5.74, 30.51], [-6.06, -4.82, 29.21], [-8.31, -0.76, 29.21], [-9.14, -4.22, 27.63], [-7.11, -2.82, 26.77]], "largest_force_eV_per_A": 0.035}, "run_times": ["structure search with the learned potential PET-MAD and D3 (198 atoms): 404 s on 16 vCPUs (AMD EPYC).", "r²SCAN+rVV10 potentials and edges of a bulk crystal in our DFT code, 2 runs (2 to 6 atoms): 4 to 6 s each on 16 vCPUs (AMD EPYC).", "HSE06 band edges of a bulk crystal in our DFT code, 2 runs (2 to 6 atoms): 11 to 26 s each on 16 vCPUs (AMD EPYC, Intel Xeon).", "r²SCAN+rVV10 relaxation of a slab in our DFT code, 3 runs (90 to 198 atoms): 84 to 1,692 s each on 16 vCPUs (Intel Xeon).", "r²SCAN+rVV10 single point of a slab in our DFT code, 3 runs (90 to 198 atoms): 56 to 564 s each on 16 vCPUs (AMD EPYC, Intel Xeon)."]}